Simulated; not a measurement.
{"reaction": "Cu(Me-amd) + H → Cu(CH3NC(CH2)NCH3) + H2", "what": "Abstraction in the gas: H takes H from C.", "abbreviations": {"Me-amd": "N,N'-dimethylacetamidinate, C4H9N2"}, "about": "One reaction of two uncharged molecules in the gas. The first is a precursor for atomic layer or chemical vapour deposition, a fragment of one or the product of its earlier exchanges, and the other a co-reactant, etchant, by-product or radical that it may meet. Such reactions run where doses overlap, and are only analogues of those on a surface. The reaction was listed by rule, so the same pair may react faster in another way, and its molecules may never have been made. Each is taken as a monomer, though some, such as BH3 and many of Al's, dimerise. Formulas show which atoms are joined, and no multiple bonds.", "method": {"program": "PySCF 2.15.1, in Gaussian basis sets with density fitting. Elements beyond Kr have scalar-relativistic core potentials, and lighter ones no relativity.", "search": "The learned potential OrbMol-v2 searched each molecule's shapes, conformers and spins. It sought the path from random guesses with the bonds half made, and by drawing the free molecules together, and followed each saddle down on both sides. Isomers of one complex are taken to interconvert freely.", "structures": "The lowest few forms of each molecule and the lowest path's saddles were relaxed in ωB97X-D3(BJ), in def2-TZVP with def2-SVP on C and H. So were that path's intermediates, and the reactants' complex and the deepest one where the potential binds them by over 34 kJ/mol, in one whole spin. That functional also gave the harmonic vibrations (by finite differences), the dipoles, the Mayer bond orders and the Hirshfeld charges, whose free atoms are spherical, spin-restricted Hartree–Fock ones.", "energies": "Single points on those structures in def2-TZVPD, with no counterpoise correction. ωB97M-V is the main method, and each molecule has the spin that is lowest in it. Open shells are unrestricted, and so is a singlet saddle, pair's complex or molecule with a partly filled d shell, where ωB97X-D3(BJ) finds that lower. Those states were tested for stability only in that functional, from which the others start. The d⁰ molecules of Cr, Ru and Os were tested too, unless a doubt says otherwise, but are taken as open shells only where all four functionals prefer that by 8 kJ/mol or more, since exact exchange favours it. Other singlet molecules are restricted and untested. r²SCAN has no exact exchange, and usually puts barriers too low. Spin–orbit coupling is left out, but for the levels of free O, OH and halogen atoms, which are from separate first-order PBE0 runs in our DFT code.", "CCSD(T)": "On restricted Hartree–Fock orbitals with a frozen core, in def2-TZVPP, plus MP2's change on going to def2-QZVPP. It isn't extrapolated to a complete basis. Transition metals' outer s and p shells, and the d shells of Ga to Br and In to I, are correlated in these valence bases with no counterpoise correction, which overbinds their saddles and complexes (by up to 26 kJ/mol, or 39%, in a few tests in MP2).", "thermal_terms": "Ideal gases at 1 bar, of rigid rotors with unscaled harmonic vibrations, each in one conformer. The entropy of modes under about 100 cm⁻¹ is damped by Grimme's formula. All the methods share these terms.", "rates": "Transition-state theory from the free reactants over each saddle, with Eckart's tunnelling. That is in series with their meeting, as hard spheres 5 Å across, and with the products' parting, by detailed balance with such a meeting (or for a single product, with its falling apart at kT/h). They're forward rates, in the limit of high pressure, with any complex in a steady state. An error of 10 kJ/mol changes one eightfold at 300 °C. The shared entropies' error can be tenfold too, and isn't in the spread."}, "known_errors": ["Against measurements on small molecules, ωB97M-V missed three of our five marks. Its reaction enthalpies are off by 7 kJ/mol on average (8%) in 27 cases with no transition metal, which passed, and by 20 (24%) in 14 with one, which missed. Its 16 rates of abstraction are off threefold on average, which passed. Its 12 other rates are off twentyfold, and their changes between like cases by 106%, which missed. The worst are its only two of transition metals: Ti(NMe2)4 with NH3 is ten million times too slow, for no known reason, and Fe(CO)4 with H2, which changes spin, 20,000 times too fast. Its 20 activation energies are off by 7 kJ/mol (42%), which missed. In that order CCSD(T), which lacks that Ti case, is off by 6%, 16%, elevenfold, eightfold and 21%. Four more cases have no calculated rate. Nearly all the rates are of silanes and germanes, and none is of Mo, W, Ru, Rh or Ir, nor of an exchange between centres, a silylation, an addition to an oxo or a transfer of O.", "In 47 random cases with a rate, most of them small, a separate search from other random starts gave one over ten times higher in 1 (2%), by 300,000 times, and over ten times lower in 2.", "DFT refines only the potential's lowest saddle for a stage, unless that fails. "], "molecules": {"Cu(Me-amd)": {"spin": "singlet", "reacting_bonds": ["C–H 1.10 Å, order 0.94"], "charges_e": ["Cu +0.38", "C -0.11"], "dipole_D": 0.59, "symmetry_number": 1}, "H": {"spin": "doublet", "dipole_D": 0.0, "symmetry_number": 1}, "Cu(CH3NC(CH2)NCH3)": {"spin": "doublet", "charges_e": ["Cu +0.38"], "dipole_D": 0.67, "symmetry_number": 2}, "H2": {"spin": "singlet", "reacting_bonds": ["H–H 0.76 Å, order 1.00"], "dipole_D": 0.0, "symmetry_number": 2}}, "reaction_enthalpy_at_298_K_kJ_mol": {"ωB97M-V": -26.5, "PW6B95-D3(BJ)": -32.7, "PBE0-D3(BJ)": -26.5, "r²SCAN-D4": -50.7, "CCSD(T)": -31.9, "range": "24.2 kJ/mol, 72% of their mean size", "signs": "agree"}, "of_which_zero_point_kJ_mol": -9.8, "reaction_entropy_at_298_K_J_mol_K": 10.7, "ωB97M-V_reaction_free_energy_at_1_bar_kJ_mol": {"100 °C": -30.8, "200 °C": -32.5, "300 °C": -34.3, "400 °C": -36.3}, "paths": [{"whole_spin": "doublet", "tries": 184, "path": "The lowest found. A lower one may exist.", "stages": [{"saddle_between": "the reactants' complex and the products' complex, by descents on the potential, whose saddle is like this one", "imaginary_mode_cm-1": "1481i", "enthalpy_over_the_free_reactants_at_298_K_kJ_mol": {"ωB97M-V": 31.2, "PW6B95-D3(BJ)": 21.4, "PBE0-D3(BJ)": 17.2, "r²SCAN-D4": -1.4, "CCSD(T)": 31.3, "range": "32.7 kJ/mol, 160% of their mean size", "signs": "too near zero to tell"}, "of_which_zero_point_kJ_mol": -6.6, "entropy_at_298_K_J_mol_K": -98.7, "parting": ["C–H 1.34 Å, order 0.49"], "forming": ["H–H 0.95 Å, order 0.51"], "charge_on_the_first_reactants_atoms_e": 0.02, "spin_on_them": 0.57, "structure_Å": "Cu 0.00 0.00 0.00; C -2.56 -2.17 -0.08; H -2.23 -2.61 0.87; H -2.58 -2.98 -0.83; H -3.60 -1.82 0.07; N -1.65 -1.10 -0.43; C -1.78 -0.42 -1.57; C -2.85 -0.70 -2.56; H -3.09 0.11 -3.25; H -3.74 -1.21 -2.17; H -2.34 -1.63 -3.38; N -0.85 0.51 -1.78; C -0.82 1.32 -2.97; H 0.06 1.98 -2.94; H -0.74 0.72 -3.90; H -1.71 1.97 -3.08; H -1.99 -2.29 -3.97"}]}], "rates": {"°C": [100, 200, 300, 400], "log10_rate_constant_cm3_per_molecule_and_s": {"ωB97M-V": [-15.3, -14.4, -13.8, -13.4], "PW6B95-D3(BJ)": [-13.9, -13.4, -12.9, -12.6], "PBE0-D3(BJ)": [-13.4, -12.9, -12.6, -12.3], "r²SCAN-D4": [-11.2, -11.2, -11.1, -11.0], "CCSD(T)": [-15.3, -14.5, -13.8, -13.4], "range": [4.1, 3.3, 2.7, 2.4]}, "ωB97M-V_log10_chance_per_collision": [-6.6, -5.8, -5.3, -4.8], "ωB97M-V_limited_at_300_°C_by": "a saddle", "ωB97M-V_tunnelling_factor_at_the_highest_saddle": [4.6, 2.5, 1.9, 1.6]}, "run_times": ["search over shapes, conformers and spins, with the learned potential OrbMol-v2, 3 runs (2 to 16 atoms): 12 to 63 s each on 4 vCPUs (AMD EPYC, Intel Xeon).", "ωB97X-D3(BJ) relaxations and vibrations, and single points in four functionals, in PySCF, 2 runs (15 to 16 atoms): 1,085 to 1,630 s each on 8 vCPUs (AMD EPYC).", "ωB97X-D3(BJ) relaxations and vibrations, and single points in four functionals, in PySCF, 2 runs (1 to 2 atoms): 3 to 8 s each on 4 vCPUs (AMD EPYC).", "search for a reaction's path, with the learned potential OrbMol-v2, 2 runs (17 atoms): 374 to 433 s each on 16 vCPUs (AMD EPYC).", "ωB97X-D3(BJ) saddle search and vibrations, and single points in four functionals, in PySCF (17 atoms): 2,276 s on 8 vCPUs (AMD EPYC).", "CCSD(T) in a triple-zeta basis, and MP2 in that and a quadruple-zeta one, in PySCF, 3 runs (15 to 17 atoms): 3,527 to 20,597 s each on 32 vCPUs (AMD EPYC, Intel Xeon).", "CCSD(T) in a triple-zeta basis, and MP2 in that and a quadruple-zeta one, in PySCF, 2 runs (1 to 2 atoms): 2 to 4 s each on 4 vCPUs (AMD EPYC)."]}